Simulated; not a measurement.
{"property": "energy of slip along a plane", "host": "AlSb", "host_structure": "zinc-blende", "slip": "slip by 1/6[1 1 -2] on (1 1 1), in the glide set", "condition": "−2% of biaxial strain", "series": ["The slip by 1/6[1 1 -2] on (1 1 1), in the glide set in zinc-blende AlSb, by biaxial strain"], "definition": "It's the generalised stacking-fault energy: the excess over the perfect crystal, for each unit of area, as the crystal above a plane slips on that below. Its highest value is the unstable fault energy, and isn't a dislocation's Peierls barrier. On the straight path the atoms and the cell relax only along the normal. No atom relaxes along the vector, and the plane keeps its smallest cell, so a lower route may exist. The strain lies in the fault's plane, and the crystal is free along the normal.", "method": "r²SCAN, with plane waves and PAW, in a leaning periodic cell of 12 atoms with no vacuum, and one slip plane in its 22 Å. The learned potential PET-MAD mapped 99 shifts, up to 0.9 Å to either side of the straight path, in the unstrained neutral crystal. It found no route over 4% lower, and r²SCAN's top fell by under 2% when it was shaken and freed sideways. The plane waves faded out smoothly about a cutoff of 300 eV, with Gaussian smearing of 0.05 eV, and energies are taken to zero width. It was relaxed on 6×6×1 k-points, and its energy is on 11×11×1. The DFT code's search for lower electronic states ran on each final structure, and included magnetic ones. HSE06, PBEsol and LDA repeated the highest points and the end as single points on r²SCAN's structures, at 300, 300 and 300 eV. The structures were scaled by 0.997 for PBEsol and 0.989 for LDA, which brings the pure host to that functional's own volume. HSE06 took the coarser mesh, and its energies add r²SCAN's change from that to the finer one. There is no spin–orbit coupling, and no vibration or temperature. Neighbours are listed out to 3.26 Å, or to 1.22 times the nearest one's distance if that is more.", "known_errors": "The energy of slip hasn't been checked against measurements. Cells half as long again moved six curves' tops by 0.3% on average. A search on a wider grid, with about four times the points, found no lower unbroken path for any of 20 curves drawn at random. The effect of strain or of carriers hasn't been checked against measurements.", "geometry_r2SCAN": {"vector_in_the_printed_cells_ang": [2.14, 1.236, 0.0], "its_length_ang": 2.472, "gap_between_the_atomic_planes_ang": 0.935}, "straight_path": {"highest_energy_mJ_per_m2": {"r2SCAN": 1210, "HSE06": 1223, "PBEsol": 1157, "LDA": 1188}, "its_share_of_the_vector": 0.5, "steepest_slope_r2SCAN_GPa": 16.19, "curve_r2SCAN": {"share_of_the_vector": [0.1, 0.2, 0.3, 0.4, 0.5, 0.6, 0.7, 0.8, 0.9, 1.0], "energy_mJ_per_m2": [197, 582, 927, 1140, 1210, 1143, 933, 594, 213], "restoring_stress_GPa": [13.83, 15.85, 11.55, 5.69, 0.05, -5.56, -11.35, -15.61, -13.65, 0.0], "expansion_along_the_normal_ang": [0.04, 0.12, 0.2, 0.26, 0.29, 0.26, 0.2, 0.13, 0.06, 0.02], "gap_on_the_mesh_eV": [1.08, 0.45, 0.1, 0.0, 0.0, 0.0, 0.13, 0.47, 1.02, 1.53], "shortest_distance_across_the_plane_ang": ["Sb–Al 2.56", "Sb–Al 2.52", "Sb–Al 2.50", "Sb–Al 2.50", "Sb–Al 2.50", "Sb–Al 2.50", "Sb–Al 2.51", "Sb–Al 2.52", "Sb–Al 2.56", "Sb–Al 2.64"]}, "at_the_highest_point_r2SCAN": {"on_the_coarser_mesh_mJ_per_m2": 1211, "nearest_inequivalent_atoms": [{"element": "Sb", "height_ang": -4.21, "neighbours_ang": "3 Al at 2.641, 1 Al at 2.666", "bader_charge_e": -1.86}, {"element": "Al", "height_ang": -3.28, "neighbours_ang": "1 Sb at 2.631, 3 Sb at 2.641", "bader_charge_e": 1.89}, {"element": "Sb", "height_ang": -0.65, "neighbours_ang": "2 Al at 2.504, 1 Al at 2.631", "bader_charge_e": -1.82}, {"element": "Al", "height_ang": 0.65, "neighbours_ang": "2 Sb at 2.504, 1 Sb at 2.637", "bader_charge_e": 1.82}, {"element": "Sb", "height_ang": 3.29, "neighbours_ang": "1 Al at 2.637, 3 Al at 2.643", "bader_charge_e": -1.89}, {"element": "Al", "height_ang": 4.22, "neighbours_ang": "3 Sb at 2.643, 1 Sb at 2.665", "bader_charge_e": 1.87}], "cell_ang": [[4.281, 0.0, 0.0], [2.141, 3.707, 0.0], [1.07, 0.618, 21.912]], "atoms_ang": ["Al 2.141 1.236 0.394", "Sb 2.141 1.236 3.058", "Al 4.281 2.472 3.997", "Sb 4.281 2.472 6.664", "Al 6.422 3.707 7.595", "Sb 6.422 3.707 10.227", "Al 3.211 1.854 11.527", "Sb 3.211 1.854 14.164", "Al 5.351 3.090 15.099", "Sb 5.351 3.090 17.764", "Al 1.070 0.618 18.704", "Sb 1.070 0.618 21.367"]}}, "perfect_crystal_r2SCAN": {"space_group": "F-43m (216)", "unstrained_cell_to_which_the_indices_refer": {"a_ang": 6.178, "b_ang": 6.178, "c_ang": 6.178, "alpha": 90.0, "beta": 90.0, "gamma": 90.0}, "bulk_modulus_at_fixed_shape_and_sites_GPa": 56, "unstrained_gap_eV": 1.5, "stress_xx_yy_zz_GPa_tension_positive": [-2.6, -2.6, 0.0], "atoms": [{"element": "Al", "neighbours_ang": "3 Sb at 2.642, 1 Sb at 2.670", "bader_charge_e": 1.87}, {"element": "Sb", "neighbours_ang": "3 Al at 2.642, 1 Al at 2.670", "bader_charge_e": -1.87}]}, "run_times": ["r²SCAN relaxation of the perfect crystal, in the DFT code (2 atoms): 8 s on 8 vCPUs (AMD EPYC).", "a search of paths of slip on the learned potential PET-MAD (8 atoms): 14 s on 16 vCPUs (AMD EPYC).", "r²SCAN single points of the perfect crystal, in the DFT code (12 atoms): 38 s on 8 vCPUs (Intel Xeon).", "r²SCAN relaxations and single points along a slip, in the DFT code, 2 runs (12 atoms): 34 to 281 s each on 16 vCPUs (AMD EPYC, AMD EPYC 9755).", "HSE06 single points on r²SCAN's structures, in the DFT code (12 atoms): 144 s on 16 vCPUs (Intel Xeon 6975P-C).", "PBEsol search for the perfect crystal's volume, in the DFT code (2 atoms): 4 s on 8 vCPUs (AMD EPYC).", "PBEsol single points on r²SCAN's structures, in the DFT code (12 atoms): 31 s on 16 vCPUs (AMD EPYC 9755).", "LDA search for the perfect crystal's volume, in the DFT code (2 atoms): 4 s on 8 vCPUs (AMD EPYC).", "LDA single points on r²SCAN's structures, in the DFT code (12 atoms): 30 s on 16 vCPUs (AMD EPYC 9755)."]}